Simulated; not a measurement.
{"formula": "Rb2ZrH6", "space_group": "Ama2", "property": "Bader charges", "method": {"name": "r²SCAN, with Bader's analysis of the density", "program": "our DFT code", "known_error": "In our tests on over 100 crystals, our DFT code's and VASP's mean charges of an element differed by 0.01 e in the median, and by about 0.3 e at most, in perchlorates, where our DFT code's match a calculation with all the electrons."}, "notes": ["Sites are numbered by element in the order of the structure's list, and are given only where an element's atoms differ by 0.05 e or more.", "A Bader charge is not an oxidation state: in a salt it's usually smaller, and in an alloy it also counts how the atoms share the space.", "Our own script averages the atoms' charges, and gives any maximum of the density on a bond between two like atoms of a non-metal or metalloid to those atoms.", "The remaining notes are on the crystal's structure and ground state.", "The gap in r²SCAN is typically 20 to 30% too narrow, by our tests."], "values": {"mean_charges_e": {"Rb": 0.79, "Zr": 2.04, "H": -0.6}, "charges_of_unlike_sites_e": {"H1": -0.62, "H2": -0.59, "H3": -0.64, "H4": -0.6, "H5": -0.59}, "mean_basin_volumes_Å3": {"Rb": 26.0, "Zr": 13.5, "H": 11.0}}, "structure": {"cell": {"a": 6.529, "b": 11.951, "c": 6.735}, "sites": [["Rb", "8c", 0.0022, 0.1632, 0], ["Zr", "4b", 0.25, 0.4635, 0.0301], ["H", "4a", 0, 0, 0.3238], ["H", "4b", 0.25, 0.3239, 0.1751], ["H", "4b", 0.25, 0.3357, 0.8409], ["H", "4b", 0.25, 0.4879, 0.3187], ["H", "8c", 0.0498, 0.0899, 0.5904]], "relaxed_in": "r²SCAN", "starting_structure": "a guess, made by putting other elements into another crystal's structure, and relaxing or resizing it with learned potentials"}, "ground_state": {"method": "r²SCAN", "program": "our DFT code", "energy_above_hull_meV_per_atom": 0, "magnetic_order": "none"}, "notes_on_the_results": {"notes": ["The remaining notes are on the crystal's structure and ground state.", "The crystal's relaxation began in space group Cc with 18 atoms in the primitive cell, and ended within 0.03 Å of the higher symmetry of space group Ama2."]}, "run_times": {"this_property": ["Our DFT code, r²SCAN single point with Bader charges (18 atoms, 144 k-points): 10 s on 16 vCPUs (Intel Xeon)."]}}